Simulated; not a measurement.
{"formula": "YGeSbO5", "space_group": "Pbca", "property": "Bader charges", "method": {"name": "r²SCAN, with Bader's analysis of the density", "program": "our DFT code", "known_error": "In our tests on over 100 crystals, our DFT code's and VASP's mean charges of an element differed by 0.01 e in the median, and by about 0.3 e at most, in perchlorates, where our DFT code's match a calculation with all the electrons."}, "notes": ["Sites are numbered by element in the order of the structure's list, and are given only where an element's atoms differ by 0.05 e or more.", "A Bader charge is not an oxidation state: in a salt it's usually smaller, and in an alloy it also counts how the atoms share the space.", "Our own script averages the atoms' charges, and gives any maximum of the density on a bond between two like atoms of a non-metal or metalloid to those atoms.", "The values leave out spin–orbit coupling.", "The remaining notes are on the crystal's structure and ground state.", "The gap in r²SCAN is typically 20 to 30% too narrow, by our tests."], "structure": {"cell": {"a": 5.301, "b": 15.16, "c": 10.972}, "sites": [["Y", "8c", 0.007, 0.052, 0.1407], ["Ge", "8c", 0.0116, 0.1, 0.5949], ["Sb", "8c", 0.057, 0.7342, 0.1525], ["O", "8c", 0.0661, 0.2018, 0.6711], ["O", "8c", 0.1404, 0.5238, 0.8116], ["O", "8c", 0.1723, 0.6252, 0.0352], ["O", "8c", 0.1934, 0.563, 0.5425], ["O", "8c", 0.2413, 0.1544, 0.2649]], "relaxed_in": "r²SCAN", "starting_structure": "a guess, made by putting other elements into another crystal's structure, and relaxing or resizing it with learned potentials"}, "values": {"mean_charges_e": {"Y": 2.3, "Ge": 2.46, "Sb": 1.99, "O": -1.35}, "charges_of_unlike_sites_e": {"O1": -1.32, "O2": -1.36, "O3": -1.34, "O4": -1.37, "O5": -1.35}, "mean_basin_volumes_Å3": {"Y": 12.3, "Ge": 7.8, "Sb": 19.0, "O": 14.2}}, "ground_state": {"method": "r²SCAN", "program": "our DFT code", "energy_above_hull_meV_per_atom": 0, "magnetic_order": "none"}, "run_times": {"this_property": ["Our DFT code, r²SCAN single point with Bader charges (64 atoms, 48 k-points): 33 s on 16 vCPUs (AMD EPYC)."]}}